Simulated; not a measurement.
{"series": "He in silicides, between the sites", "what_changes": "the host", "about": "These values are gathered from the members' own records, and the series may have further members that aren't given here. A pair of members is compared in the methods that have both. The methods disagree on it if two put it in opposite orders, each by more than any stated margin, and it's otherwise too close to tell if one is within that margin. Signs are counted likewise. A percentage is null where the mean size is within the margin. Agreement between methods doesn't show that they're right.", "quantities": [{"quantity": "the static solution energy from the guest's element, in eV", "methods_and_checks": ["The guest's element is taken as He gas. Calculated in VASP, in an ideal crystal, at r²SCAN's structures, which began from learned potentials' searches. The other methods are single points. We found no sound measurement for this sort of guest and host, so these values are unchecked."], "members": [{"member": "C49 TiSi₂", "r²SCAN": 4.1, "r²SCAN+rVV10": 4.09, "PBEsol": 3.83, "RPBE": 3.99}, {"member": "TiSi", "r²SCAN": 3.9, "r²SCAN+rVV10": 3.88, "PBEsol": 3.67, "RPBE": 3.95}, {"member": "TiSi₂", "r²SCAN": 3.94, "r²SCAN+rVV10": 3.97, "PBEsol": 3.81, "RPBE": 4.04}, {"member": "Ti₅Si₃", "r²SCAN": 2.27, "r²SCAN+rVV10": 2.24, "PBEsol": 2.08, "RPBE": 2.39}, {"member": "VSi₂", "r²SCAN": 5.23, "r²SCAN+rVV10": 5.22, "PBEsol": 4.91, "RPBE": 5.17}, {"member": "CoSi", "note": "Its own record lists a doubt.", "r²SCAN": 6.06, "r²SCAN+rVV10": 6.07, "PBEsol": 5.69, "RPBE": 5.78}, {"member": "CoSi₂", "r²SCAN": 2.05, "r²SCAN+rVV10": 2.01, "PBEsol": 1.79, "RPBE": 2.07}, {"member": "NiSi", "r²SCAN": 3.97, "r²SCAN+rVV10": 3.96, "PBEsol": 3.69, "RPBE": 3.82}, {"member": "NiSi₂", "r²SCAN": 1.76, "r²SCAN+rVV10": 1.72, "PBEsol": 1.5, "RPBE": 1.78}, {"member": "Ni₂Si", "r²SCAN": 4.77, "r²SCAN+rVV10": 4.83, "PBEsol": 4.72, "RPBE": 4.59}, {"member": "Ni₃Si", "note": "Its own record lists a doubt.", "r²SCAN": 5.13, "r²SCAN+rVV10": 5.17, "PBEsol": 4.98, "RPBE": 5.04}, {"member": "ZrSi₂", "r²SCAN": 3.12, "r²SCAN+rVV10": 3.11, "PBEsol": 2.99, "RPBE": 3.14}, {"member": "NbSi₂", "r²SCAN": 4.71, "r²SCAN+rVV10": 4.72, "PBEsol": 4.47, "RPBE": 4.68}, {"member": "MoSi₂", "note": "Its own record lists a doubt.", "r²SCAN": 5.83, "r²SCAN+rVV10": 5.82, "PBEsol": 5.4, "RPBE": 5.65}, {"member": "Mo₃Si", "r²SCAN": 5.62, "r²SCAN+rVV10": 5.62, "PBEsol": 5.38, "RPBE": 5.6}, {"member": "CsCl-type RuSi", "r²SCAN": 6.1, "r²SCAN+rVV10": 6.13, "PBEsol": 5.92, "RPBE": 6.06}, {"member": "RhSi", "r²SCAN": 3.79, "r²SCAN+rVV10": 3.78, "PBEsol": 3.59, "RPBE": 3.76}, {"member": "Pd₂Si", "r²SCAN": 2.26, "r²SCAN+rVV10": 2.37, "PBEsol": 2.58, "RPBE": 2.26}, {"member": "TaSi₂", "r²SCAN": 4.86, "r²SCAN+rVV10": 4.84, "PBEsol": 4.53, "RPBE": 4.74}, {"member": "WSi₂", "note": "Its own record lists a doubt.", "r²SCAN": 5.84, "r²SCAN+rVV10": 5.83, "PBEsol": 5.38, "RPBE": 5.65}, {"member": "IrSi", "r²SCAN": 3.47, "r²SCAN+rVV10": 3.45, "PBEsol": 3.23, "RPBE": 3.46}], "agreement": {"margin": 0.03, "all methods": {"on_each_member's_sign": {"agree": 21, "disagree": 0}, "on_each_pair's_order": {"agree": 200, "disagree": 6, "too_close_to_tell": 4}}, "r²SCAN+rVV10 against r²SCAN": {"on_each_member's_sign": {"agree": 21, "disagree": 0}, "on_each_pair's_order": {"agree": 206, "disagree": 0, "too_close_to_tell": 4}, "mean_difference": 0.00238, "mean_absolute_difference_as_percent_of_the_mean_size": 0.6, "mean_absolute_difference_in_changes_between_members_as_percent_of_their_mean_size": 2.3}, "PBEsol against r²SCAN": {"on_each_member's_sign": {"agree": 21, "disagree": 0}, "on_each_pair's_order": {"agree": 201, "disagree": 2, "too_close_to_tell": 7}, "mean_difference": -0.221, "mean_absolute_difference_as_percent_of_the_mean_size": 5.9, "mean_absolute_difference_in_changes_between_members_as_percent_of_their_mean_size": 9.9}, "RPBE against r²SCAN": {"on_each_member's_sign": {"agree": 21, "disagree": 0}, "on_each_pair's_order": {"agree": 204, "disagree": 3, "too_close_to_tell": 3}, "mean_difference": -0.0552, "mean_absolute_difference_as_percent_of_the_mean_size": 2.1, "mean_absolute_difference_in_changes_between_members_as_percent_of_their_mean_size": 7.4}}}, {"quantity": "the static migration barrier in the easiest direction, in eV", "methods_and_checks": ["Calculated in VASP, in an ideal crystal, at r²SCAN's structures, which began from learned potentials' searches. The other methods are single points. We found no sound measurement for this sort of guest and host, so these values are unchecked."], "members": [{"member": "C49 TiSi₂", "note": "With vacancies in equilibrium, r²SCAN has at most about 10^-13 of the guests as interstitials at 400 °C. Its own record lists a doubt.", "r²SCAN": 0.82, "r²SCAN+rVV10": 0.83, "PBEsol": 0.89, "RPBE": 0.84}, {"member": "TiSi", "r²SCAN": 0.34, "r²SCAN+rVV10": 0.35, "PBEsol": 0.33, "RPBE": 0.31}, {"member": "TiSi₂", "note": "With vacancies in equilibrium, r²SCAN has at most about 10^-2 of the guests as interstitials at 400 °C.", "r²SCAN": 0.25, "r²SCAN+rVV10": 0.27, "PBEsol": 0.24, "RPBE": 0.22}, {"member": "Ti₅Si₃", "r²SCAN": 0.37, "r²SCAN+rVV10": 0.4, "PBEsol": 0.44, "RPBE": 0.33}, {"member": "VSi₂", "note": "With vacancies in equilibrium, r²SCAN has at most about 10^-8 of the guests as interstitials at 400 °C. Its own record lists a doubt.", "r²SCAN": 0.11, "r²SCAN+rVV10": 0.12, "PBEsol": 0.13, "RPBE": 0.08}, {"member": "CoSi", "note": "With vacancies in equilibrium, r²SCAN has at most about 10^-18 of the guests as interstitials at 400 °C. Its own record lists a doubt.", "r²SCAN": 0.27, "r²SCAN+rVV10": 0.28, "PBEsol": 0.27, "RPBE": 0.24}, {"member": "CoSi₂", "note": "Its own record lists a doubt.", "r²SCAN": 2.46, "r²SCAN+rVV10": 2.48, "PBEsol": 2.47, "RPBE": 2.22}, {"member": "NiSi", "note": "With vacancies in equilibrium, r²SCAN has at most about 10^-7 of the guests as interstitials at 400 °C.", "r²SCAN": 0.85, "r²SCAN+rVV10": 0.9, "PBEsol": 1.05, "RPBE": 0.84}, {"member": "NiSi₂", "note": "Its own record lists a doubt.", "r²SCAN": 3.4, "r²SCAN+rVV10": 3.45, "PBEsol": 3.23, "RPBE": 2.94}, {"member": "Ni₂Si", "note": "With vacancies in equilibrium, r²SCAN has at most about 10^-13 of the guests as interstitials at 400 °C. Its own record lists a doubt.", "r²SCAN": 0.39, "r²SCAN+rVV10": 0.38, "PBEsol": 0.31, "RPBE": 0.37}, {"member": "Ni₃Si", "note": "With vacancies in equilibrium, r²SCAN has at most about 10^-10 of the guests as interstitials at 400 °C. Its own record lists a doubt.", "r²SCAN": 0.46, "r²SCAN+rVV10": 0.48, "PBEsol": 0.43, "RPBE": 0.27}, {"member": "ZrSi₂", "note": "With vacancies in equilibrium, r²SCAN has at most about 10^-8 of the guests as interstitials at 400 °C.", "r²SCAN": 1.18, "r²SCAN+rVV10": 1.18, "PBEsol": 1.26, "RPBE": 1.23}, {"member": "NbSi₂", "note": "With vacancies in equilibrium, r²SCAN has at most about 10^-5 of the guests as interstitials at 400 °C. Its own record lists a doubt.", "r²SCAN": 0.15, "r²SCAN+rVV10": 0.13, "PBEsol": 0.19, "RPBE": 0.23}, {"member": "MoSi₂", "note": "With vacancies in equilibrium, r²SCAN has at most about 10^-14 of the guests as interstitials at 400 °C. Its own record lists a doubt.", "r²SCAN": 0.3, "r²SCAN+rVV10": 0.31, "PBEsol": 0.4, "RPBE": 0.35}, {"member": "Mo₃Si", "note": "With vacancies in equilibrium, r²SCAN has at most about 10^-15 of the guests as interstitials at 400 °C.", "r²SCAN": 0.26, "r²SCAN+rVV10": 0.27, "PBEsol": 0.27, "RPBE": 0.25}, {"member": "CsCl-type RuSi", "note": "With vacancies in equilibrium, r²SCAN has at most about 10^-32 of the guests as interstitials at 400 °C. Its own record lists a doubt.", "r²SCAN": 0.62, "r²SCAN+rVV10": 0.63, "PBEsol": 0.49, "RPBE": 0.42}, {"member": "RhSi", "r²SCAN": 0.92, "r²SCAN+rVV10": 0.97, "PBEsol": 1.02, "RPBE": 0.84}, {"member": "Pd₂Si", "r²SCAN": 1.74, "r²SCAN+rVV10": 1.7, "PBEsol": 1.52, "RPBE": 1.72}, {"member": "TaSi₂", "note": "With vacancies in equilibrium, r²SCAN has at most about 10^-9 of the guests as interstitials at 400 °C.", "r²SCAN": 0.53, "r²SCAN+rVV10": 0.53, "PBEsol": 0.54, "RPBE": 0.56}, {"member": "WSi₂", "note": "With vacancies in equilibrium, r²SCAN has at most about 10^-15 of the guests as interstitials at 400 °C. Its own record lists a doubt.", "r²SCAN": 0.56, "r²SCAN+rVV10": 0.58, "PBEsol": 0.69, "RPBE": 0.62}, {"member": "IrSi", "note": "With vacancies in equilibrium, r²SCAN has at most about 10^-1 of the guests as interstitials at 400 °C. Its own record lists a doubt.", "r²SCAN": 1.03, "r²SCAN+rVV10": 1.08, "PBEsol": 1.07, "RPBE": 0.93}], "agreement": {"margin": 0.03, "all methods": {"on_each_member's_sign": {"agree": 21, "disagree": 0}, "on_each_pair's_order": {"agree": 183, "disagree": 9, "too_close_to_tell": 18}}, "r²SCAN+rVV10 against r²SCAN": {"on_each_member's_sign": {"agree": 21, "disagree": 0}, "on_each_pair's_order": {"agree": 200, "disagree": 0, "too_close_to_tell": 10}, "mean_difference": 0.0148, "mean_absolute_difference_as_percent_of_the_mean_size": 2.6, "mean_absolute_difference_in_changes_between_members_as_percent_of_their_mean_size": 3.2}, "PBEsol against r²SCAN": {"on_each_member's_sign": {"agree": 21, "disagree": 0}, "on_each_pair's_order": {"agree": 193, "disagree": 4, "too_close_to_tell": 13}, "mean_difference": 0.011, "mean_absolute_difference_as_percent_of_the_mean_size": 9.0, "mean_absolute_difference_in_changes_between_members_as_percent_of_their_mean_size": 13.8}, "RPBE against r²SCAN": {"on_each_member's_sign": {"agree": 21, "disagree": 0}, "on_each_pair's_order": {"agree": 186, "disagree": 7, "too_close_to_tell": 17}, "mean_difference": -0.0571, "mean_absolute_difference_as_percent_of_the_mean_size": 10.5, "mean_absolute_difference_in_changes_between_members_as_percent_of_their_mean_size": 15.9}}}, {"quantity": "log₁₀ of a lone interstitial's diffusivity in m²/s, in the fastest direction at 400 °C, by transition-state theory with the guest's own vibrations", "methods_and_checks": ["Calculated in VASP, in an ideal crystal, at r²SCAN's structures, which began from learned potentials' searches. The other methods are single points. We found no sound measurement for this sort of guest and host, so these values are unchecked."], "members": [{"member": "C49 TiSi₂", "note": "With vacancies in equilibrium, r²SCAN has at most about 10^-13 of the guests as interstitials at 400 °C. Its own record lists a doubt.", "r²SCAN": -12.1, "r²SCAN+rVV10": -12.2, "PBEsol": -12.6, "RPBE": -12.3}, {"member": "TiSi", "r²SCAN": -9.7, "r²SCAN+rVV10": -9.7, "PBEsol": -9.6, "RPBE": -9.4}, {"member": "TiSi₂", "note": "With vacancies in equilibrium, r²SCAN has at most about 10^-2 of the guests as interstitials at 400 °C.", "r²SCAN": -8.2, "r²SCAN+rVV10": -8.3, "PBEsol": -8.1, "RPBE": -8.1}, {"member": "Ti₅Si₃", "r²SCAN": -7.3, "r²SCAN+rVV10": -7.5, "PBEsol": -7.8, "RPBE": -7.0}, {"member": "VSi₂", "note": "With vacancies in equilibrium, r²SCAN has at most about 10^-8 of the guests as interstitials at 400 °C. Its own record lists a doubt.", "r²SCAN": -7.3, "r²SCAN+rVV10": -7.3, "PBEsol": -7.3, "RPBE": -7.0}, {"member": "CoSi", "note": "With vacancies in equilibrium, r²SCAN has at most about 10^-18 of the guests as interstitials at 400 °C. Its own record lists a doubt.", "r²SCAN": -9.1, "r²SCAN+rVV10": -9.2, "PBEsol": -9.2, "RPBE": -8.7}, {"member": "CoSi₂", "note": "Its own record lists a doubt.", "r²SCAN": -23.9, "r²SCAN+rVV10": -24.1, "PBEsol": -24.0, "RPBE": -22.2}, {"member": "NiSi", "note": "With vacancies in equilibrium, r²SCAN has at most about 10^-7 of the guests as interstitials at 400 °C.", "r²SCAN": -12.1, "r²SCAN+rVV10": -12.5, "PBEsol": -13.6, "RPBE": -12.0}, {"member": "NiSi₂", "note": "Its own record lists a doubt.", "r²SCAN": -30.6, "r²SCAN+rVV10": -31.0, "PBEsol": -29.3, "RPBE": -27.1}, {"member": "Ni₂Si", "note": "With vacancies in equilibrium, r²SCAN has at most about 10^-13 of the guests as interstitials at 400 °C. Its own record lists a doubt.", "r²SCAN": -8.8, "r²SCAN+rVV10": -8.7, "PBEsol": -8.1, "RPBE": -8.6}, {"member": "Ni₃Si", "note": "With vacancies in equilibrium, r²SCAN has at most about 10^-10 of the guests as interstitials at 400 °C. Its own record lists a doubt.", "r²SCAN": -9.4, "r²SCAN+rVV10": -9.5, "PBEsol": -9.0, "RPBE": -8.0}, {"member": "ZrSi₂", "note": "With vacancies in equilibrium, r²SCAN has at most about 10^-8 of the guests as interstitials at 400 °C.", "r²SCAN": -14.9, "r²SCAN+rVV10": -14.9, "PBEsol": -15.6, "RPBE": -15.3}, {"member": "NbSi₂", "note": "With vacancies in equilibrium, r²SCAN has at most about 10^-5 of the guests as interstitials at 400 °C. Its own record lists a doubt.", "r²SCAN": -7.9, "r²SCAN+rVV10": -7.8, "PBEsol": -7.7, "RPBE": -7.9}, {"member": "MoSi₂", "note": "With vacancies in equilibrium, r²SCAN has at most about 10^-14 of the guests as interstitials at 400 °C. Its own record lists a doubt.", "r²SCAN": -8.4, "r²SCAN+rVV10": -8.4, "PBEsol": -8.7, "RPBE": -8.5}, {"member": "Mo₃Si", "note": "With vacancies in equilibrium, r²SCAN has at most about 10^-15 of the guests as interstitials at 400 °C.", "r²SCAN": -8.5, "r²SCAN+rVV10": -8.6, "PBEsol": -8.5, "RPBE": -8.4}, {"member": "CsCl-type RuSi", "note": "With vacancies in equilibrium, r²SCAN has at most about 10^-32 of the guests as interstitials at 400 °C. Its own record lists a doubt.", "r²SCAN": -10.9, "r²SCAN+rVV10": -11.0, "PBEsol": -9.9, "RPBE": -9.4}, {"member": "RhSi", "r²SCAN": -12.7, "r²SCAN+rVV10": -13.1, "PBEsol": -13.5, "RPBE": -12.1}, {"member": "Pd₂Si", "r²SCAN": -19.3, "r²SCAN+rVV10": -19.0, "PBEsol": -17.7, "RPBE": -19.2}, {"member": "TaSi₂", "note": "With vacancies in equilibrium, r²SCAN has at most about 10^-9 of the guests as interstitials at 400 °C.", "r²SCAN": -9.9, "r²SCAN+rVV10": -9.9, "PBEsol": -9.9, "RPBE": -10.1}, {"member": "WSi₂", "note": "With vacancies in equilibrium, r²SCAN has at most about 10^-15 of the guests as interstitials at 400 °C. Its own record lists a doubt.", "r²SCAN": -9.9, "r²SCAN+rVV10": -10.0, "PBEsol": -10.8, "RPBE": -10.3}, {"member": "IrSi", "note": "With vacancies in equilibrium, r²SCAN has at most about 10^-1 of the guests as interstitials at 400 °C. Its own record lists a doubt.", "r²SCAN": -13.3, "r²SCAN+rVV10": -13.7, "PBEsol": -13.7, "RPBE": -12.6}], "agreement": {"margin": 0.3, "all methods": {"on_each_member's_sign": {"agree": 21, "disagree": 0}, "on_each_pair's_order": {"agree": 177, "disagree": 6, "too_close_to_tell": 27}}, "r²SCAN+rVV10 against r²SCAN": {"on_each_member's_sign": {"agree": 21, "disagree": 0}, "on_each_pair's_order": {"agree": 195, "disagree": 0, "too_close_to_tell": 15}, "mean_difference": -0.105, "mean_absolute_difference_as_percent_of_the_mean_size": 1.3, "mean_absolute_difference_in_changes_between_members_as_percent_of_their_mean_size": 3.6}, "PBEsol against r²SCAN": {"on_each_member's_sign": {"agree": 21, "disagree": 0}, "on_each_pair's_order": {"agree": 185, "disagree": 2, "too_close_to_tell": 23}, "mean_difference": -0.019, "mean_absolute_difference_as_percent_of_the_mean_size": 4.4, "mean_absolute_difference_in_changes_between_members_as_percent_of_their_mean_size": 14.7}, "RPBE against r²SCAN": {"on_each_member's_sign": {"agree": 21, "disagree": 0}, "on_each_pair's_order": {"agree": 183, "disagree": 5, "too_close_to_tell": 22}, "mean_difference": 0.476, "mean_absolute_difference_as_percent_of_the_mean_size": 5.0, "mean_absolute_difference_in_changes_between_members_as_percent_of_their_mean_size": 15.6}}}]}